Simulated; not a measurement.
{"reaction": "Hf(CH3O)4 + BH3 → HfH(CH3O)3 + BH2OCH3", "what": "Exchange of ligands in the gas: CH3O on Hf changes places with H on the B of BH3.", "about": "One reaction of two uncharged molecules in the gas. The first is a precursor for atomic layer or chemical vapour deposition, a fragment of one or the product of its earlier exchanges, and the other a co-reactant, etchant, by-product or radical that it may meet. Such reactions run where doses overlap, and are only analogues of those on a surface. The reaction was listed by rule, so the same pair may react faster in another way, and its molecules may never have been made. Each is taken as a monomer, though some, such as BH3 and many of Al's, dimerise. Formulas show which atoms are joined, and no multiple bonds.", "method": {"program": "PySCF 2.15.1, in Gaussian basis sets with density fitting. Elements beyond Kr have scalar-relativistic core potentials, and lighter ones no relativity.", "search": "The learned potential OrbMol-v2 searched each molecule's shapes, conformers and spins. It sought the path from random guesses with the bonds half made, and by drawing the free molecules together, and followed each saddle down on both sides. Isomers of one complex are taken to interconvert freely.", "structures": "The lowest few forms of each molecule and the lowest path's saddles were relaxed in ωB97X-D3(BJ), in def2-TZVP with def2-SVP on C and H. So were that path's intermediates, and the reactants' complex and the deepest one where the potential binds them by over 34 kJ/mol, in one whole spin. That functional also gave the harmonic vibrations (by finite differences), the dipoles, the Mayer bond orders and the Hirshfeld charges, whose free atoms are spherical, spin-restricted Hartree–Fock ones.", "energies": "Single points on those structures in def2-TZVPD, with no counterpoise correction. ωB97M-V is the main method, and each molecule has the spin that is lowest in it. Open shells are unrestricted, and so is a singlet saddle, pair's complex or molecule with a partly filled d shell, where ωB97X-D3(BJ) finds that lower. Those states were tested for stability only in that functional, from which the others start. The d⁰ molecules of Cr, Ru and Os were tested too, unless a doubt says otherwise, but are taken as open shells only where all four functionals prefer that by 8 kJ/mol or more, since exact exchange favours it. Other singlet molecules are restricted and untested. r²SCAN has no exact exchange, and usually puts barriers too low. Spin–orbit coupling is left out, but for the levels of free O, OH and halogen atoms, which are from separate first-order PBE0 runs in our DFT code.", "CCSD(T)": "On restricted Hartree–Fock orbitals with a frozen core, in def2-TZVPP, plus MP2's change on going to def2-QZVPP. It isn't extrapolated to a complete basis. Transition metals' outer s and p shells, and the d shells of Ga to Br and In to I, are correlated in these valence bases with no counterpoise correction, which overbinds their saddles and complexes (by up to 26 kJ/mol, or 39%, in a few tests in MP2).", "thermal_terms": "Ideal gases at 1 bar, of rigid rotors with unscaled harmonic vibrations, each in one conformer. The entropy of modes under about 100 cm⁻¹ is damped by Grimme's formula. All the methods share these terms.", "rates": "Transition-state theory from the free reactants over each saddle, with Eckart's tunnelling. That is in series with their meeting, as hard spheres 5 Å across, and with the products' parting, by detailed balance with such a meeting (or for a single product, with its falling apart at kT/h). They're forward rates, in the limit of high pressure, with any complex in a steady state. An error of 10 kJ/mol changes one eightfold at 300 °C. The shared entropies' error can be tenfold too, and isn't in the spread."}, "known_errors": ["Against measurements on small molecules, ωB97M-V missed three of our five marks. Its reaction enthalpies are off by 7 kJ/mol on average (8%) in 27 cases with no transition metal, which passed, and by 20 (24%) in 14 with one, which missed. Its 16 rates of abstraction are off threefold on average, which passed. Its 12 other rates are off twentyfold, and their changes between like cases by 106%, which missed. The worst are its only two of transition metals: Ti(NMe2)4 with NH3 is ten million times too slow, for no known reason, and Fe(CO)4 with H2, which changes spin, 20,000 times too fast. Its 20 activation energies are off by 7 kJ/mol (42%), which missed. In that order CCSD(T), which lacks that Ti case, is off by 6%, 16%, elevenfold, eightfold and 21%. Four more cases have no calculated rate. Nearly all the rates are of silanes and germanes, and none is of Mo, W, Ru, Rh or Ir, nor of an exchange between centres, a silylation, an addition to an oxo or a transfer of O.", "In 47 random cases with a rate, most of them small, a separate search from other random starts gave one over ten times higher in 1 (2%), by 300,000 times, and over ten times lower in 2.", "DFT refines only the potential's lowest saddle for a stage, unless that fails. "], "molecules": {"Hf(CH3O)4": {"spin": "singlet", "reacting_bonds": ["Hf–O 1.93 Å, order 0.98"], "charges_e": ["Hf +0.88"], "dipole_D": 0.02, "symmetry_number": 12}, "BH3": {"spin": "singlet", "reacting_bonds": ["B–H 1.20 Å, order 0.98"], "charges_e": ["B +0.18"], "dipole_D": 0.0, "symmetry_number": 6}, "HfH(CH3O)3": {"spin": "singlet", "reacting_bonds": ["Hf–H 1.87 Å, order 0.95"], "charges_e": ["Hf +0.79"], "dipole_D": 2.86, "symmetry_number": 3}, "BH2OCH3": {"spin": "singlet", "reacting_bonds": ["B–O 1.34 Å, order 1.38"], "charges_e": ["B +0.19"], "dipole_D": 1.76, "symmetry_number": 1}}, "reaction_enthalpy_at_298_K_kJ_mol": {"ωB97M-V": 1.1, "PW6B95-D3(BJ)": 1.2, "PBE0-D3(BJ)": 0.6, "r²SCAN-D4": 4.5, "CCSD(T)": 9.9, "range": "9.3 kJ/mol, of values near zero", "signs": "too near zero to tell"}, "of_which_zero_point_kJ_mol": 7.6, "reaction_entropy_at_298_K_J_mol_K": 18.1, "ωB97M-V_reaction_free_energy_at_1_bar_kJ_mol": {"100 °C": -6.9, "200 °C": -10.5, "300 °C": -14.2, "400 °C": -18.2}, "paths": [{"whole_spin": "singlet", "tries": 88, "path": "The lowest found. A lower one may exist.", "stages": [{"no_barrier": "On the potential the free reactants can fall together into an intermediate with both the old and the new bonds with no barrier. ωB97X-D3(BJ) single points at 22 places on that approach, from +3 to -150 kJ/mol over those molecules in their lowest spins, show none over 4 kJ/mol, though one between two of them wouldn't show, and that functional and basis tend to bind more than ωB97M-V does."}, {"no_barrier": "On the potential the free products can fall together into an intermediate with both the old and the new bonds with no barrier. ωB97X-D3(BJ) single points at 26 places on that approach, from +3 to -161 kJ/mol over those molecules in their lowest spins, show none over 4 kJ/mol, though one between two of them wouldn't show, and that functional and basis tend to bind more than ωB97M-V does."}], "lowest_complexes_found": [{"what": "an intermediate with both the old and the new bonds", "enthalpy_over_the_free_reactants_at_298_K_kJ_mol": {"ωB97M-V": -131.5, "PW6B95-D3(BJ)": -136.9, "PBE0-D3(BJ)": -140.9, "r²SCAN-D4": -140.5, "range": "9.4 kJ/mol, 7% of their mean size", "signs": "agree"}, "entropy_at_298_K_J_mol_K": -154.4, "parting": ["Hf–O 2.19 Å, order 0.44", "B–H 1.25 Å, order 0.76"], "forming": ["Hf–H 2.24 Å, order 0.20", "B–O 1.52 Å, order 0.78"], "other_bonds_between_the_two": ["Hf–B 2.42 Å, order 0.30", "Hf–H 2.30 Å, order 0.17"], "charge_on_the_first_reactants_atoms_e": 0.17}]}], "rates": {"no_saddle": "The methods enter only by the reaction's free energy, so their agreement says nothing of the rate's error.", "°C": [100, 200, 300, 400], "log10_rate_constant_cm3_per_molecule_and_s": {"ωB97M-V": [-9.3, -9.2, -9.2, -9.1], "PW6B95-D3(BJ)": [-9.3, -9.2, -9.2, -9.1], "PBE0-D3(BJ)": [-9.3, -9.2, -9.2, -9.1], "r²SCAN-D4": [-9.4, -9.3, -9.2, -9.1], "CCSD(T)": [-9.8, -9.5, -9.3, -9.2], "range": [0.5, 0.3, 0.1, 0.1]}, "ωB97M-V_log10_chance_per_collision": [-0.1, 0.0, 0.0, 0.0], "ωB97M-V_limited_at_300_°C_by": "the reactants' meeting, so this is only a ceiling, and the need to line up can make the real rate far lower"}, "doubts": ["Some of these results are doubtful; see the notes after them."], "notes_on_the_results": {"doubts": ["At 100 °C and 1 bar a complex's free energy in ωB97M-V is 68 kJ/mol under both the free reactants' and the products'. So once collisions have cooled it the pair can be held there, and the products may come far more slowly than this rate, which counts only free reactants."]}, "run_times": ["search over shapes, conformers and spins, with the learned potential OrbMol-v2, 4 runs (4 to 21 atoms): 12 to 63 s each on 4 vCPUs (AMD EPYC, Intel Xeon).", "ωB97X-D3(BJ) relaxations and vibrations, and single points in four functionals, in PySCF, 2 runs (17 to 21 atoms): 658 to 1,650 s each on 8 vCPUs (AMD EPYC).", "ωB97X-D3(BJ) relaxations and vibrations, and single points in four functionals, in PySCF, 2 runs (4 to 8 atoms): 14 to 82 s each on 4 vCPUs (AMD EPYC).", "search for a reaction's path, with the learned potential OrbMol-v2 (25 atoms): 993 s on 16 vCPUs (AMD EPYC).", "ωB97X-D3(BJ) single points along a path, in PySCF, 2 runs (25 atoms): 334 to 586 s each on 16 vCPUs (AMD EPYC).", "ωB97X-D3(BJ) relaxation of a complex, its vibrations, and single points in four functionals, in PySCF (25 atoms): 2,334 s on 16 vCPUs (Intel Xeon).", "CCSD(T) in a triple-zeta basis, and MP2 in that and a quadruple-zeta one, in PySCF, 2 runs (17 to 21 atoms): 2,467 to 6,277 s each on 32 vCPUs (AMD EPYC, Intel Xeon).", "CCSD(T) in a triple-zeta basis, and MP2 in that and a quadruple-zeta one, in PySCF, 2 runs (4 to 8 atoms): 5 to 63 s each on 4 vCPUs (AMD EPYC)."]}